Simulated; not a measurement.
{"formula": "ZrNb4S8", "space_group": "P6_3/mmc", "property": "orbital make-up of the electronic states", "method": {"name": "r²SCAN, with Löwdin's projections of the states", "program": "our DFT code", "known_error": "In our tests on 61 crystals, our DFT code and VASP agreed within 0.05 eV on a centre and 1 point on a share nine times in ten, but another choice of orbitals often changes a share by 10 to 60% of itself, and typically moves a centre by 0.1 eV, or by 0.3 for an early metal's d and 0.7 for a metal's p."}, "notes": ["Our DFT code projects the states on free atoms' orbitals, made orthogonal by Löwdin's method, and our own script averages over energy, so counts and shares are approximate.", "A shell's centre is the mean energy of the middle 80% of its filled states, over all its element's atoms, and its marks are the means around their 10% and 90% points. Its count includes its share of the bonds, so a formally empty shell has one too.", "Energies are from the Fermi level, and states are counted down to −17 eV. A shell may have gaps between its marks, so its centre is a mean and needn't be a level. Weight in a distant band can pull a mark far out, and the centre too.", "Densities of states are of both spins, and are converged to about 5%, except beside narrow peaks and in dips. Those at the Fermi level are averaged over about 0.1 eV, so beside a steep edge they take in its tail.", "The rest of the states lies in shells that aren't named, such as most elements' outer s, or in no orbital, as between the atoms. Most metals' empty p shells aren't projected on, so their neighbours' counts and shares take in part of that weight."], "caution": "Some of these results are doubtful; see the notes after them.", "structure": {"cell": {"a": 6.702, "c": 12.889}, "sites": [["Zr", "2a", 0, 0, 0], ["Nb", "2b", 0, 0, 0.25], ["Nb", "6h", 0.4943, 0.9886, 0.25], ["S", "4f", "1/3", "2/3", 0.1262], ["S", "12k", 0.1684, 0.3368, 0.6281]], "relaxed_in": "r²SCAN", "starting_structure": "a guess, made by putting other elements into another crystal's structure, and relaxing or resizing it with learned potentials"}, "values": {"filled_shells": {"Zr 4d": {"electrons_per_atom": 2.6, "centre_eV": null, "lower_mark_eV": null, "upper_mark_eV": -1.5}, "Nb 4d": {"electrons_per_atom": 4.2, "centre_eV": null, "lower_mark_eV": null, "upper_mark_eV": -1.0}, "S 3p": {"electrons_per_atom": 4.4, "centre_eV": -4.52, "lower_mark_eV": -6.4, "upper_mark_eV": -2.7}}, "states_at_the_fermi_level_per_eV_per_atom": 0.05, "mean_states_per_eV_per_atom_in_ranges_from_the_fermi_level": {"−1.5 to 0 eV": 0.33, "−0.3 to 0 eV": 0.016, "0 to 0.3 eV": 0.8, "0 to 1.5 eV": 0.44}, "shares_at_the_fermi_level_percent": {"Zr 4d": 61, "Nb 4d": 25, "S 3p": 7, "the rest": 6}, "states_at_the_fermi_level_per_eV_per_atom_of_its_element": {"Zr 4d": 0.4, "Nb 4d": 0.041, "S 3p": 0.006}}, "ground_state": {"method": "r²SCAN", "program": "our DFT code", "energy_above_hull_meV_per_atom": 0, "magnetic_order": "none"}, "notes_on_the_results": {"notes": ["Part of Zr 4d lies far down, among the s bands, which pull its lower mark down to −11.5 eV, and can pull its centre too, which comes out at −5.05 eV, so neither is given as a value.", "Part of Nb 4d lies far down, among the s bands, which pull its lower mark down to −9.5 eV, and can pull its centre too, which comes out at −3.61 eV, so neither is given as a value.", "Averaged over about 0.1 eV, the curve that gives the ranges' means has 0.298 at its own Fermi level, so the figures at the Fermi level depend much on how the states are smeared and sampled.", "Within 1.5 eV of the Fermi level the density of states, per eV and atom and averaged over about 0.1 eV, is highest (0.92) at +0.15 eV. It stays above half of that from +0.03 to +0.38 eV. Within 1.5 eV of the Fermi level it is lowest (0.021) at −0.20 eV.", "The remaining notes are on the crystal's structure and ground state.", "The ground state's bands, in r²SCAN, touch or overlap only slightly, and that functional can close a real gap."]}, "run_times": {"this_property": ["Our DFT code, r²SCAN single point with density of states (26 atoms, 108 k-points, 720-point k-mesh for the density of states): 43 s on 16 vCPUs (AMD EPYC)."]}}